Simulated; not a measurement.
{"material": "Pm-3m VRh₃(100) on Fm-3m MgO(100)", "family": "metals on semiconductors and insulators", "design": {"substrate": "MgO", "film": "VRh3", "fit": 1}, "method": "One abrupt interface between two stoichiometric slabs in vacuum, at 0 K, with the film strained to the substrate. Indices are on the axes of each space group's standard setting. Each crystal was relaxed beforehand in r²SCAN+rVV10 in VASP. The learned potential PET-MAD ranked its faces and endings, and with D3 chose the arrangement, and but for magnetic metals and some other magnets set the film's thinning and inner displacements and each slab's far face, which DFT holds as they are. r²SCAN+rVV10 in our DFT code (PAW, 480 eV, dipole correction) relaxed up to 6 Å on each side of the interface, and the same atoms of each slab alone, for up to three pairs of endings. The values are those of the pair with the highest work of separation less the cost of its two cuts, which is the potential's less what the bare slabs gain in DFT. Band edges are those of the unstrained bulk crystals in HSE06, plus any spin–orbit shift from r²SCAN in VASP, lined up by the atoms' potentials in each slab's middle, and followed to the interface along any field there.", "check_against_measurements": {"summary": "The barriers were compared with published measurements on 249 pairs, whatever face was measured and with a pair's two barriers related by its measured gap, and were 0.45 eV off for electrons and 0.53 for holes (root mean square), with the largest misses on wide gaps. Their differences between two substrates under one metal beat predicting none, though for electrons only narrowly without the gaps of over 5 eV, but those between two metals on one substrate didn't: they were 0.44 eV off against 0.38, though 70% of those measured at 0.2 eV or more had the right sign. The works were compared with those of 62 pairs, mostly from liquid drops on ceramics or glass and then raised by 28% (the median by which the solid metals' calculated surface energies exceed their liquids' measured surface tensions), and were 0.76 J/m² too high on average, most of all on nitrides, SiC and diamond, and their differences were worse than predicting none (1.04 against 0.54 J/m²). The dipole is unchecked. Where two metals' barriers were calculated to differ by 0.65 eV or more, the measured difference was typically a third of that, so a ranking of metals is the calculation's, and may not hold in real contacts. The 25 electron barriers that were calculated at 0.6 eV or less, with 1.5 eV or more for holes, were 0.5 eV too low on average. About a fifth of the library was added after this comparison: most of its magnets, ordered alloys and semimetals, every crystal of over 24 atoms, and those with Pr, Nd or a noble gas. Eleven electron barriers with those metals, seven of them Cr's, were then 0.77 eV off, or 0.43 without Cr on BN, which was 2.2 eV too low. Three more were stopped unfinished.", "properties": {"electron barrier": {"bar": "missed, with an error in a change of substrate of 0.63 eV, against a bar of 0.40 and 1.31 for predicting no change", "least_change_taken_as_resolved": "0.65 eV"}, "hole barrier": {"bar": "missed, with an error in a change of substrate of 0.80 eV, against a bar of 0.40 and 1.71 for predicting no change", "least_change_taken_as_resolved": "0.8 eV"}}, "failed": {"a barrier's change between two metals on one substrate": "an error of 0.44 eV, against a bar of 0.40 and 0.38 for predicting no change", "work of separation": "an error in a change of 1.04 J/m², against a bar of 0.45 and 0.54 for predicting no change"}}, "known_limit": "Against measurements of liquid metals on crystals with a gap, this method's works of separation did worse than predicting no change. They are those of ideal, clean faces, and can be many times the measured ones, above all on diamond, SiC and nitrides. Our DFT code often warns that a k-mesh, which is shifted off Γ, lacks the crystal's symmetry. For 107 bulk crystals with that warning, the HSE06 gaps were within 0.1 eV of VASP's. Its effect on the slabs is untested.", "warnings": ["Nothing tests how far the two crystals would react in time, or whether this interface could be grown. Other faces, endings or oxygen contents can give very different values."], "substrate": {"formula": "MgO", "space_group": "Fm-3m", "lattice_lengths_A": [4.185, 4.185, 4.185], "face": "(100)", "cells_in_the_ending": 1, "outer_planes_before_relaxing": "MgO, MgO at 2.1 Å", "on_the_relaxed_bare_face": "each element's outermost atom lies at a depth of 0.0 Å for O and 0.0 Å for Mg", "hse06_gap_eV": 6.69, "r2scan_rvv10_gap_without_spin_orbit_coupling_eV": 5.78, "spin_orbit_coupling_included": false, "bare_ionisation_energy_eV": 6.3, "bare_electron_affinity_eV": -0.39}, "film": {"formula": "VRh3", "space_group": "Pm-3m", "lattice_lengths_A": [3.769, 3.769, 3.769], "face": "(100)", "cells_in_the_ending": 1, "outer_planes_before_relaxing": "VRh, Rh₂ at 1.9 Å", "on_the_relaxed_bare_face": "each element's outermost atom lies at a depth of 0.0 Å for Rh and 0.2 Å for V", "note": "The lattice lengths are the unstrained crystal's, and the bare levels the strained film's.", "bare_work_function_eV": 5.04}, "fit": "5 cells of VRh₃(100) on 8 of MgO(100), with [02-1] along [001], in 70.0 Å² and 224 atoms; the film is strained by −0.7% and −0.7% in the plane and +0.7% along its normal", "values": {"electron_barrier_eV": 2.49, "hole_barrier_eV": 4.2, "work_of_separation_J_per_m2": 1.12, "shortest_distance_across_A": 2.1, "interface_dipole_eV": 2.94}, "standard_errors": {}, "definitions": {"electron_barrier_eV": "The substrate's conduction edge less the Fermi level.", "hole_barrier_eV": "The Fermi level less the substrate's valence edge.", "work_of_separation_J_per_m2": "The energy to part the interface into two relaxed slabs, with the film still strained.", "shortest_distance_across_A": "The shortest distance between an atom of the substrate and one of the film.", "interface_dipole_eV": "How far joining raises the film's levels against the substrate's, from where a common vacuum level puts them."}, "search": ["the learned potential PET-MAD, with D3's dispersion, relaxed 32 placings of 2 pairs of endings, and has a work of separation of 1.49 J/m² for this one", "MgO ends, before relaxing and in one cell of its face, in MgO, MgO at 2.1 Å", "VRh₃ ends, before relaxing and in one cell of its face, in VRh, Rh₂ at 1.9 Å"], "other_endings": ["in the same DFT with VRh₃ ending in Rh₂, VRh at 1.9 Å, which ranks 0.05 J/m² behind: electron barrier 3.52 eV, hole barrier 3.17 eV, dipole +1.56 eV and work of separation 1.06 J/m², with a bare work function of 4.68 eV for VRh₃ and Rh–O nearest across (its joined cell's furthest atom, of Rh, moved 0.18 Å)"], "bonding": "shortest distance across 2.10 Å (V–O, the film's atom first); contacts within 1.17 times their covalent radii and 0.7 Å of both atoms' shortest: V–O 5.7 per nm² at 2.10–2.49 Å, Rh–O 4.3 per nm² at 2.27–2.30 Å, Rh–Mg 12.8 per nm² at 2.55–3.10 Å, V–Mg 4.3 per nm² at 2.93–3.04 Å", "structure": {"cell_A": [[5.918, 5.918, 0.0], [-5.918, 5.918, 0.0], [0.0, 0.0, 46.08]], "symbols": "Mg O Mg O Mg O Mg O Mg O Mg O Mg O Mg O Mg O Mg O Mg O Mg O Mg O Mg O Mg O Mg O Mg O Mg O Mg O Mg O Mg O Mg O Mg O Mg O Mg O Mg O Mg O Mg O Mg O Mg O Mg O Mg O Mg O Mg O Mg O Mg O Mg O Mg O Mg O Mg O Mg O Mg O Mg O Mg O Mg O Mg O Mg O Mg O Mg O Mg O Mg O Mg O Mg O Mg O Mg O Mg O Mg O Mg O Mg O Mg O Mg O Mg O Mg O Mg O Mg O Mg O Mg O Mg O Mg O Mg O Mg O Mg O Rh Rh V Rh Rh Rh V Rh Rh Rh V Rh Rh Rh V Rh Rh Rh V Rh Rh Rh V Rh Rh Rh V Rh Rh Rh V Rh Rh Rh V Rh Rh Rh V Rh Rh Rh V Rh Rh Rh V Rh Rh Rh V Rh Rh Rh V Rh Rh Rh V Rh Rh Rh V Rh Rh Rh V Rh Rh Rh V Rh Rh Rh V Rh Rh Rh V Rh", "substrate_atoms": 144, "positions_from_the_learned_potential_A": [[2.96, 8.88, 6.88], [-1.48, 4.44, 6.87], [-1.48, 4.44, 8.97], [2.96, 8.88, 8.99], [-0.0, 5.92, 11.07], [-1.48, 4.44, 11.08], [-1.48, 4.44, 13.17], [-2.96, 5.92, 13.17], [-2.96, 2.96, 15.26], [-1.48, 4.44, 15.26], [-1.48, 4.44, 17.35], [-0.0, 2.96, 17.35], [-2.95, 2.96, 19.44], [-1.48, 4.44, 19.43], [-1.47, 4.43, 21.52], [-2.95, 2.96, 21.5], [2.95, 8.86, 23.67], [-1.46, 4.41, 23.56], [-2.96, 5.92, 6.88], [-1.48, 7.4, 6.87], [-1.48, 7.4, 8.97], [-2.96, 5.92, 8.99], [-0.0, 8.88, 11.07], [-1.48, 7.4, 11.08], [-1.48, 7.4, 13.17], [2.96, 2.96, 13.17], [-2.96, 5.92, 15.26], [-1.48, 7.4, 15.26], [-1.48, 7.4, 17.35], [-0.0, 5.92, 17.35], [-2.96, 5.92, 19.45], [-1.49, 7.4, 19.44], [-1.49, 7.39, 21.55], [-2.96, 5.93, 21.53], [-2.97, 5.86, 23.66], [-1.53, 7.33, 23.69], [5.92, 5.92, 6.88], [1.48, 1.48, 6.87], [1.48, 1.48, 8.97], [5.92, 5.92, 8.99], [2.96, 2.96, 11.07], [1.48, 1.48, 11.08], [1.48, 1.48, 13.17], [0.0, 2.96, 13.17], [0.0, 0.0, 15.26], [1.48, 1.48, 15.26], [1.48, 1.48, 17.35], [-2.96, 5.92, 17.35], [-0.0, 0.0, 19.45], [1.48, 1.48, 19.44], [1.47, 1.49, 21.56], [-0.0, 11.84, 21.52], [-0.01, 11.82, 23.6], [1.42, 1.48, 23.69], [-0.0, 2.96, 6.88], [1.48, 4.44, 6.87], [1.48, 4.44, 8.97], [-0.0, 2.96, 8.99], [2.96, 5.92, 11.07], [1.48, 4.44, 11.08], [1.48, 4.44, 13.17], [0.0, 5.92, 13.17], [-0.0, 2.96, 15.26], [1.48, 4.44, 15.26], [1.48, 4.44, 17.35], [2.96, 2.96, 17.35], [0.01, 2.96, 19.45], [1.48, 4.44, 19.44], [1.48, 4.45, 21.57], [0.02, 2.96, 21.55], [-0.02, 2.98, 23.75], [1.49, 4.53, 23.69], [-0.0, 5.92, 6.88], [1.48, 7.4, 6.87], [1.48, 7.4, 8.97], [-0.0, 5.92, 8.99], [2.96, 8.88, 11.07], [1.48, 7.4, 11.08], [1.48, 7.4, 13.17], [0.0, 8.88, 13.17], [-0.0, 5.92, 15.26], [1.48, 7.4, 15.26], [1.48, 7.4, 17.35], [2.96, 5.92, 17.35], [-0.0, 5.92, 19.45], [1.48, 7.4, 19.43], [1.49, 7.4, 21.51], [-0.01, 5.92, 21.52], [0.04, 5.96, 23.64], [1.49, 7.41, 23.52], [-0.0, 8.88, 6.88], [1.48, 10.36, 6.87], [1.48, 10.36, 8.97], [-0.0, 8.88, 8.99], [-2.96, 5.92, 11.07], [1.48, 10.36, 11.08], [-4.44, 4.44, 13.17], [-5.92, 5.92, 13.17], [-0.0, 8.88, 15.26], [-4.44, 4.44, 15.26], [-4.44, 4.44, 17.35], [-2.96, 2.96, 17.35], [-0.01, 8.87, 19.45], [1.48, 10.36, 19.43], [-4.43, 4.43, 21.5], [-0.02, 8.87, 21.53], [0.05, 8.87, 23.66], [-4.41, 4.44, 23.52], [2.96, 2.96, 6.88], [4.44, 4.44, 6.87], [4.44, 4.44, 8.97], [2.96, 2.96, 8.99], [5.92, 5.92, 11.07], [4.44, 4.44, 11.08], [4.44, 4.44, 13.17], [2.96, 5.92, 13.17], [2.96, 2.96, 15.26], [4.44, 4.44, 15.26], [4.44, 4.44, 17.35], [-0.0, 8.88, 17.35], [2.96, 2.96, 19.46], [-1.48, 10.35, 19.44], [-1.48, 10.35, 21.55], [2.96, 2.96, 21.59], [2.95, 2.98, 23.74], [-1.41, 10.33, 23.69], [2.96, 5.92, 6.88], [4.44, 7.4, 6.87], [4.44, 7.4, 8.97], [2.96, 5.92, 8.99], [-0.0, 2.96, 11.07], [4.44, 7.4, 11.08], [-1.48, 1.48, 13.17], [2.96, 8.88, 13.17], [2.96, 5.92, 15.26], [-1.48, 1.48, 15.26], [4.44, 7.4, 17.35], [5.92, 5.92, 17.35], [2.96, 5.91, 19.45], [-1.47, 1.48, 19.43], [-1.48, 1.49, 21.52], [2.98, 5.9, 21.53], [2.97, 5.95, 23.7], [4.42, 7.39, 23.56], [-0.03, 5.96, 39.21], [-2.39, 4.77, 39.21], [-1.8, 6.55, 37.5], [-0.62, 4.18, 37.42], [-0.03, 5.96, 35.53], [-2.4, 4.77, 35.53], [-1.8, 6.55, 33.67], [-0.62, 4.18, 33.67], [-0.03, 5.96, 31.78], [-2.4, 4.77, 31.78], [-1.78, 6.57, 29.95], [-0.65, 4.22, 29.9], [-0.08, 5.93, 27.88], [-2.45, 4.8, 28.04], [-1.57, 7.04, 25.85], [-1.16, 4.62, 25.76], [3.52, 4.77, 39.21], [1.16, 3.59, 39.21], [1.75, 5.36, 37.5], [2.93, 3.0, 37.42], [3.52, 4.77, 35.53], [1.15, 3.59, 35.53], [1.75, 5.36, 33.67], [2.93, 3.0, 33.67], [3.52, 4.77, 31.78], [1.15, 3.59, 31.78], [1.7, 5.35, 29.93], [2.96, 3.0, 29.88], [3.59, 4.79, 28.03], [1.14, 3.66, 28.1], [1.38, 4.97, 26.1], [2.86, 3.02, 26.3], [-1.21, 2.4, 39.21], [2.34, 7.14, 39.21], [-2.98, 3.0, 37.5], [4.11, 6.55, 37.42], [-1.21, 2.41, 35.53], [2.34, 7.14, 35.53], [-2.99, 3.0, 33.67], [4.11, 6.55, 33.67], [-1.21, 2.41, 31.78], [2.34, 7.14, 31.78], [-2.97, 2.99, 29.81], [4.15, 6.54, 29.88], [-1.14, 2.42, 28.06], [2.37, 7.04, 27.94], [-2.93, 2.95, 26.57], [4.6, 7.04, 25.77], [-3.58, 7.14, 39.21], [-0.03, 0.04, 39.21], [0.57, 1.81, 37.5], [-4.17, 5.36, 37.42], [-3.58, 7.14, 35.53], [-0.03, 0.04, 35.53], [0.56, 1.81, 33.67], [-4.17, 5.36, 33.67], [-3.58, 7.14, 31.78], [-0.03, 0.04, 31.78], [0.58, 1.77, 29.95], [-4.21, 5.37, 29.9], [-3.61, 7.13, 28.07], [-0.0, 0.02, 27.82], [1.18, 1.28, 25.9], [-4.49, 4.75, 25.75], [1.16, 9.51, 39.21], [-1.21, 8.32, 39.21], [-0.62, 10.1, 37.5], [0.56, 7.73, 37.42], [1.15, 9.51, 35.53], [-1.21, 8.32, 35.53], [-0.62, 10.1, 33.67], [0.56, 7.73, 33.67], [1.15, 9.51, 31.78], [-1.21, 8.32, 31.78], [-0.63, 10.12, 29.93], [0.57, 7.67, 29.88], [1.13, 9.49, 28.1], [-1.18, 8.3, 28.01], [-1.07, 10.34, 25.96], [0.63, 7.81, 26.07]], "relaxed_positions_A": [[2.96, 8.88, 6.88], [-1.48, 4.44, 6.87], [-1.48, 4.44, 8.97], [2.96, 8.88, 8.99], [-0.0, 5.92, 11.07], [-1.48, 4.44, 11.08], [-1.48, 4.44, 13.17], [-2.96, 5.92, 13.17], [-2.96, 2.96, 15.26], [-1.48, 4.44, 15.26], [-1.48, 4.44, 17.35], [0.0, 2.96, 17.35], [-2.96, 2.96, 19.44], [-1.48, 4.44, 19.45], [-1.47, 4.43, 21.54], [-2.95, 2.96, 21.52], [2.95, 8.86, 23.68], [-1.46, 4.41, 23.59], [-2.96, 5.92, 6.88], [-1.48, 7.4, 6.87], [-1.48, 7.4, 8.97], [-2.96, 5.92, 8.99], [-0.0, 8.88, 11.07], [-1.48, 7.4, 11.08], [-1.48, 7.4, 13.17], [2.96, 2.96, 13.17], [-2.96, 5.92, 15.26], [-1.48, 7.4, 15.26], [-1.48, 7.4, 17.35], [0.0, 5.92, 17.35], [-2.96, 5.92, 19.45], [-1.49, 7.4, 19.46], [-1.49, 7.4, 21.57], [-2.97, 5.94, 21.56], [-2.97, 5.85, 23.67], [-1.53, 7.32, 23.75], [5.92, 5.92, 6.88], [1.48, 1.48, 6.87], [1.48, 1.48, 8.97], [5.92, 5.92, 8.99], [2.96, 2.96, 11.07], [1.48, 1.48, 11.08], [1.48, 1.48, 13.17], [0.0, 2.96, 13.17], [0.0, 0.0, 15.26], [1.48, 1.48, 15.26], [1.48, 1.48, 17.35], [-2.96, 5.92, 17.35], [-0.0, 0.0, 19.45], [1.48, 1.48, 19.46], [1.47, 1.49, 21.57], [-0.0, 11.84, 21.54], [-0.02, 11.82, 23.6], [1.4, 1.47, 23.78], [-0.0, 2.96, 6.88], [1.48, 4.44, 6.87], [1.48, 4.44, 8.97], [-0.0, 2.96, 8.99], [2.96, 5.92, 11.07], [1.48, 4.44, 11.08], [1.48, 4.44, 13.17], [0.0, 5.92, 13.17], [0.0, 2.96, 15.26], [1.48, 4.44, 15.26], [1.48, 4.44, 17.35], [2.96, 2.96, 17.35], [0.01, 2.96, 19.46], [1.48, 4.43, 19.46], [1.48, 4.44, 21.58], [0.02, 2.96, 21.57], [-0.03, 2.99, 23.74], [1.49, 4.52, 23.71], [-0.0, 5.92, 6.88], [1.48, 7.4, 6.87], [1.48, 7.4, 8.97], [-0.0, 5.92, 8.99], [2.96, 8.88, 11.07], [1.48, 7.4, 11.08], [1.48, 7.4, 13.17], [0.0, 8.88, 13.17], [0.0, 5.92, 15.26], [1.48, 7.4, 15.26], [1.48, 7.4, 17.35], [2.96, 5.92, 17.35], [-0.0, 5.92, 19.45], [1.48, 7.4, 19.45], [1.48, 7.4, 21.53], [-0.01, 5.92, 21.54], [0.04, 5.94, 23.63], [1.48, 7.41, 23.54], [-0.0, 8.88, 6.88], [1.48, 10.36, 6.87], [1.48, 10.36, 8.97], [-0.0, 8.88, 8.99], [-2.96, 5.92, 11.07], [1.48, 10.36, 11.08], [-4.44, 4.44, 13.17], [-5.92, 5.92, 13.17], [0.0, 8.88, 15.26], [-4.44, 4.44, 15.26], [-4.44, 4.44, 17.35], [-2.96, 2.96, 17.35], [-0.01, 8.88, 19.45], [1.48, 10.36, 19.45], [-4.43, 4.43, 21.52], [-0.03, 8.87, 21.56], [0.06, 8.87, 23.68], [-4.43, 4.46, 23.55], [2.96, 2.96, 6.88], [4.44, 4.44, 6.87], [4.44, 4.44, 8.97], [2.96, 2.96, 8.99], [5.92, 5.92, 11.07], [4.44, 4.44, 11.08], [4.44, 4.44, 13.17], [2.96, 5.92, 13.17], [2.96, 2.96, 15.26], [4.44, 4.44, 15.26], [4.44, 4.44, 17.35], [0.0, 8.88, 17.35], [2.96, 2.96, 19.46], [-1.48, 10.35, 19.45], [-1.48, 10.35, 21.57], [2.95, 2.95, 21.62], [2.94, 3.0, 23.78], [-1.42, 10.34, 23.74], [2.96, 5.92, 6.88], [4.44, 7.4, 6.87], [4.44, 7.4, 8.97], [2.96, 5.92, 8.99], [-0.0, 2.96, 11.07], [4.44, 7.4, 11.08], [-1.48, 1.48, 13.17], [2.96, 8.88, 13.17], [2.96, 5.92, 15.26], [-1.48, 1.48, 15.26], [4.44, 7.4, 17.35], [5.92, 5.92, 17.35], [2.96, 5.91, 19.45], [-1.48, 1.48, 19.45], [-1.48, 1.49, 21.54], [2.97, 5.9, 21.55], [2.96, 5.96, 23.69], [4.43, 7.38, 23.58], [-0.02, 5.95, 39.25], [-2.39, 4.77, 39.25], [-1.79, 6.55, 37.54], [-0.61, 4.18, 37.46], [-0.02, 5.95, 35.56], [-2.39, 4.77, 35.56], [-1.8, 6.55, 33.71], [-0.61, 4.18, 33.71], [-0.02, 5.95, 31.81], [-2.39, 4.77, 31.81], [-1.77, 6.57, 29.97], [-0.63, 4.21, 29.93], [-0.06, 5.97, 27.97], [-2.42, 4.81, 28.08], [-1.5, 7.07, 25.83], [-1.08, 4.66, 25.84], [3.53, 4.77, 39.25], [1.16, 3.59, 39.25], [1.76, 5.36, 37.54], [2.94, 3.0, 37.46], [3.53, 4.77, 35.56], [1.16, 3.59, 35.56], [1.75, 5.36, 33.71], [2.94, 3.0, 33.71], [3.53, 4.77, 31.81], [1.16, 3.59, 31.81], [1.71, 5.34, 29.94], [2.94, 2.99, 29.88], [3.57, 4.8, 28.06], [1.1, 3.65, 28.05], [1.42, 5.02, 26.14], [2.88, 3.0, 26.33], [-1.2, 2.4, 39.25], [2.35, 7.14, 39.25], [-2.98, 3.0, 37.54], [4.12, 6.55, 37.46], [-1.21, 2.4, 35.56], [2.35, 7.14, 35.56], [-2.98, 3.0, 33.71], [4.12, 6.55, 33.71], [-1.2, 2.4, 31.81], [2.35, 7.14, 31.81], [-2.97, 3.0, 29.85], [4.16, 6.54, 29.9], [-1.14, 2.4, 28.1], [2.38, 7.05, 27.96], [-2.92, 2.97, 26.61], [4.51, 7.04, 25.82], [-3.57, 7.14, 39.25], [-0.02, 0.04, 39.25], [0.58, 1.81, 37.54], [-4.17, 5.36, 37.46], [-3.57, 7.14, 35.56], [-0.02, 0.04, 35.56], [0.57, 1.81, 33.71], [-4.16, 5.36, 33.71], [-3.57, 7.14, 31.81], [-0.02, 0.04, 31.81], [0.59, 1.77, 29.98], [-4.2, 5.37, 29.93], [-3.62, 7.1, 28.07], [-0.01, 0.01, 27.87], [1.16, 1.29, 25.9], [-4.47, 4.76, 25.8], [1.17, 9.5, 39.25], [-1.2, 8.32, 39.25], [-0.61, 10.1, 37.54], [0.57, 7.73, 37.46], [1.16, 9.51, 35.56], [-1.21, 8.32, 35.56], [-0.61, 10.1, 33.71], [0.57, 7.73, 33.71], [1.16, 9.51, 31.81], [-1.2, 8.32, 31.81], [-0.63, 10.11, 29.95], [0.59, 7.7, 29.92], [1.15, 9.5, 28.12], [-1.16, 8.31, 28.03], [-1.1, 10.36, 25.98], [0.67, 7.74, 26.07]], "largest_force_eV_per_A": 0.041}, "run_times": ["structure search with the learned potential PET-MAD and D3 (224 atoms): 681 s on 16 vCPUs (AMD EPYC).", "r²SCAN+rVV10 potentials and edges of a bulk crystal in our DFT code (2 atoms): 6 s on 16 vCPUs (Intel Xeon).", "HSE06 band edges of a bulk crystal in our DFT code (2 atoms): 4 s on 16 vCPUs (AMD EPYC).", "r²SCAN+rVV10 relaxation of a slab in our DFT code, 5 runs (80 to 224 atoms): 54 to 850 s each on 16 vCPUs (AMD EPYC, Intel Xeon).", "r²SCAN+rVV10 single point of a slab in our DFT code, 2 runs (224 atoms): 301 to 461 s each on 60 vCPUs (AMD EPYC, Intel Xeon).", "r²SCAN+rVV10 single point of a slab in our DFT code, 3 runs (80 to 144 atoms): 48 to 141 s each on 16 vCPUs (AMD EPYC)."]}